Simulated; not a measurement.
{"formula": "V23C6", "space_group": "Fm-3m", "property": "phonon-limited electrical resistivity", "method": {"name": "An attempt at harmonic phonons and their coupling to the electrons by linear response in r²SCAN, without spin–orbit coupling, and then at the Boltzmann equation, whose result our own script scales to the converged plasma energy", "program": "dft", "known_error": "In our tests it gave 0.35 to 1.6 times the measured resistivities of 37 compounds, and typically 0.85 times."}, "notes": ["The DFT code relaxed the crystal again in r²SCAN, where its volume is the same. Linear response gave its harmonic phonons and their coupling to the electrons, on a mesh that stands for a supercell 15 Å wide. The electrons' smearing of 0.4 eV, with which the phonons were calculated, can hide a weak charge-density wave. For the sums over the Fermi surface, the phonons and their coupling were interpolated onto a much denser mesh.", "Spin fluctuations are left out, and if they are strong here they would add to the resistivity."], "caution": "Some of these results are doubtful; see the notes after them.", "values": {"resistivity_300K_microohm_cm": null}, "structure": {"cell": {"a": 10.955}, "sites": [["V", "4a", 0, 0, 0], ["V", "8c", 0.25, 0.25, 0.25], ["V", "32f", 0.3852, 0.3852, 0.3852], ["V", "48h", 0, 0.172, 0.172], ["C", "24e", 0.274, 0, 0]], "relaxed_in": "r²SCAN", "starting_structure": "a guess, made by putting other elements into another crystal's structure, and relaxing or resizing it with learned potentials"}, "ground_state": {"method": "r²SCAN", "program": "dft", "energy_above_hull_meV_per_atom": 17, "magnetic_order": "antiferromagnetic", "kind_of_order_is_decided_in_this_method": false}, "notes_on_the_results": {"notes": ["No value is given. The ground state has moments, which a run in PBEsol didn't keep, and this calculation is of the crystal without them.", "The run's numbers follow all the same. They may be far off.", "By the Boltzmann equation, phonons give a perfect crystal 161 μΩ cm at 300 K.", "Carriers, in r²SCAN: a plasma energy of 2.07 eV, 0.93 states per eV per atom at the Fermi level, and a root mean square speed of 0.14 × 10⁶ m/s. The density of states is averaged over much less than 0.1 eV, and a mean over that range differs from it.", "Scattering: λ = 0.70, and λ_tr = 0.74 with each collision counted by how much it turns the current. Half of λ_tr comes from phonons under 23.6 meV. The lifetime, by Drude's formula, is 7.11 fs.", "In μΩ cm, the resistivity is 1207 λ_tr over the square of the plasma energy in eV, times 0.91 for how fully 300 K excites the phonons, and times 0.84 for the rest: the current favours the states that scatter least, and the bands change within kT of the Fermi level. With only the temperature and the phonons' excitation changed, as in Ziman's formula, it rises by 0.390% per K at 300 K, and falls to 18.1 μΩ cm at 77 K, where that formula errs high. Half of the resistivity at 77 K comes from phonons under 17.8 meV.", "The mean free path, weighted by the current, is 1.25 nm. That is so short that a real crystal's resistivity would begin to saturate, below this value. A square wire 8 nm wide along an edge of the cubic cell would have 181 μΩ cm, if its walls scatter every electron diffusely. Wires in other directions may differ: in our two tests on cubic metals, they gave up to 7% more in NiAl, and about twice as much in ReO₃.", "By Drude's formula, the resistivity is scaled from the plasma energy on the Fermi surface's mesh to the converged one. The mean free path isn't scaled, and its change with the mesh isn't given. With an eighth of the points on the mesh for the Fermi surface, the resistivity comes out 1% higher, and the wire's differs by 1%. The density of states on the mesh for the Fermi surface is 5% above the converged one, so λ is probably about as much too high. The figure that is given for the states at the Fermi level is the converged one, and not the mesh's. The phonons' own mesh wasn't refined.", "The remaining notes are on the crystal's structure and ground state.", "The magnetic order is undecided, since the lowest states are too close to rank with confidence. DFT often gives a metal weak moments that the real one lacks, so this one's may not be real."]}, "run_times": {"this_property": ["r²SCAN single point (29 atoms, 3×3×3 k-mesh): 6 s on 4 vCPUs (AMD EPYC).", "r²SCAN single point (29 atoms, 7×7×7 k-mesh): 15 s on 16 vCPUs (Intel Xeon).", "r²SCAN relaxation (29 atoms, 5×5×5 k-mesh, 3 steps): 13 s on 16 vCPUs (Intel Xeon).", "r²SCAN DFPT electron–phonon coupling with its ground state, Boltzmann resistivity and Eliashberg equations (29 atoms, 4×4×4 k-mesh, 2×2×2 q-mesh, 12×12×12 fine k- and q-mesh): 29 min on 60 vCPUs (Intel Xeon).", "Together these used 29 vCPU-hours."]}}